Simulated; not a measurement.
{"reaction": "HfH2(CH3O)2 + H2 → HfH3(CH3O) + CH3OH", "what": "Hydrogenolysis in the gas: one H of H2 takes the place of CH3O on Hf, and that leaves with the other.", "about": "One reaction of two uncharged molecules in the gas. The first is a precursor for atomic layer or chemical vapour deposition, a fragment of one or the product of its earlier exchanges, and the other a co-reactant, etchant, by-product or radical that it may meet. Such reactions run where doses overlap, and are only analogues of those on a surface. The reaction was listed by rule, so the same pair may react faster in another way, and its molecules may never have been made. Each is taken as a monomer, though some, such as BH3 and many of Al's, dimerise. Formulas show which atoms are joined, and no multiple bonds.", "method": {"program": "PySCF 2.15.1, in Gaussian basis sets with density fitting. Elements beyond Kr have scalar-relativistic core potentials, and lighter ones no relativity.", "search": "The learned potential OrbMol-v2 searched each molecule's shapes, conformers and spins. It sought the path from random guesses with the bonds half made, and by drawing the free molecules together, and followed each saddle down on both sides. Isomers of one complex are taken to interconvert freely.", "structures": "The lowest few forms of each molecule and the lowest path's saddles were relaxed in ωB97X-D3(BJ), in def2-TZVP with def2-SVP on C and H. So were that path's intermediates, and the reactants' complex and the deepest one where the potential binds them by over 34 kJ/mol, in one whole spin. That functional also gave the harmonic vibrations (by finite differences), the dipoles, the Mayer bond orders and the Hirshfeld charges, whose free atoms are spherical, spin-restricted Hartree–Fock ones.", "energies": "Single points on those structures in def2-TZVPD, with no counterpoise correction. ωB97M-V is the main method, and each molecule has the spin that is lowest in it. Open shells are unrestricted, and so is a singlet saddle, pair's complex or molecule with a partly filled d shell, where ωB97X-D3(BJ) finds that lower. Those states were tested for stability only in that functional, from which the others start. The d⁰ molecules of Cr, Ru and Os were tested too, unless a doubt says otherwise, but are taken as open shells only where all four functionals prefer that by 8 kJ/mol or more, since exact exchange favours it. Other singlet molecules are restricted and untested. r²SCAN has no exact exchange, and usually puts barriers too low. Spin–orbit coupling is left out, but for the levels of free O, OH and halogen atoms, which are from separate first-order PBE0 runs in our DFT code.", "CCSD(T)": "On restricted Hartree–Fock orbitals with a frozen core, in def2-TZVPP, plus MP2's change on going to def2-QZVPP. It isn't extrapolated to a complete basis. Transition metals' outer s and p shells, and the d shells of Ga to Br and In to I, are correlated in these valence bases with no counterpoise correction, which overbinds their saddles and complexes (by up to 26 kJ/mol, or 39%, in a few tests in MP2).", "thermal_terms": "Ideal gases at 1 bar, of rigid rotors with unscaled harmonic vibrations, each in one conformer. The entropy of modes under about 100 cm⁻¹ is damped by Grimme's formula. All the methods share these terms.", "rates": "Transition-state theory from the free reactants over each saddle, with Eckart's tunnelling. That is in series with their meeting, as hard spheres 5 Å across, and with the products' parting, by detailed balance with such a meeting (or for a single product, with its falling apart at kT/h). They're forward rates, in the limit of high pressure, with any complex in a steady state. An error of 10 kJ/mol changes one eightfold at 300 °C. The shared entropies' error can be tenfold too, and isn't in the spread."}, "known_errors": ["Against measurements on small molecules, ωB97M-V missed three of our five marks. Its reaction enthalpies are off by 7 kJ/mol on average (8%) in 27 cases with no transition metal, which passed, and by 20 (24%) in 14 with one, which missed. Its 16 rates of abstraction are off threefold on average, which passed. Its 12 other rates are off twentyfold, and their changes between like cases by 106%, which missed. The worst are its only two of transition metals: Ti(NMe2)4 with NH3 is ten million times too slow, for no known reason, and Fe(CO)4 with H2, which changes spin, 20,000 times too fast. Its 20 activation energies are off by 7 kJ/mol (42%), which missed. In that order CCSD(T), which lacks that Ti case, is off by 6%, 16%, elevenfold, eightfold and 21%. Four more cases have no calculated rate. Nearly all the rates are of silanes and germanes, and none is of Mo, W, Ru, Rh or Ir, nor of an exchange between centres, a silylation, an addition to an oxo or a transfer of O.", "In 47 random cases with a rate, most of them small, a separate search from other random starts gave one over ten times higher in 1 (2%), by 300,000 times, and over ten times lower in 2.", "DFT refines only the potential's lowest saddle for a stage, unless that fails. "], "molecules": {"HfH2(CH3O)2": {"spin": "singlet", "reacting_bonds": ["Hf–O 1.91 Å, order 1.07"], "charges_e": ["Hf +0.74"], "dipole_D": 3.27, "symmetry_number": 2}, "H2": {"spin": "singlet", "reacting_bonds": ["H–H 0.76 Å, order 1.00"], "dipole_D": 0.0, "symmetry_number": 2}, "HfH3(CH3O)": {"spin": "singlet", "reacting_bonds": ["Hf–H 1.87 Å, order 0.96"], "charges_e": ["Hf +0.73"], "dipole_D": 2.43, "symmetry_number": 3}, "CH3OH": {"spin": "singlet", "reacting_bonds": ["H–O 0.96 Å, order 0.98"], "dipole_D": 1.78, "symmetry_number": 1}}, "reaction_enthalpy_at_298_K_kJ_mol": {"ωB97M-V": 194.7, "PW6B95-D3(BJ)": 199.0, "PBE0-D3(BJ)": 192.0, "r²SCAN-D4": 205.6, "CCSD(T)": 203.5, "range": "13.6 kJ/mol, 7% of their mean size", "signs": "agree"}, "of_which_zero_point_kJ_mol": 14.2, "reaction_entropy_at_298_K_J_mol_K": 20.3, "ωB97M-V_reaction_free_energy_at_1_bar_kJ_mol": {"100 °C": 186.4, "200 °C": 183.7, "300 °C": 181.2, "400 °C": 178.7}, "paths": [{"whole_spin": "singlet", "tries": 144, "path": "The lowest found. A lower one may exist.", "stages": [{"saddle_between": "the reactants' complex and the products' complex, by descents on the potential, whose saddle is like this one", "imaginary_mode_cm-1": "1116i", "enthalpy_over_the_free_reactants_at_298_K_kJ_mol": {"ωB97M-V": 139.1, "PW6B95-D3(BJ)": 140.7, "PBE0-D3(BJ)": 126.7, "r²SCAN-D4": 127.7, "CCSD(T)": 142.3, "range": "15.6 kJ/mol, 12% of their mean size", "signs": "agree"}, "of_which_zero_point_kJ_mol": 11.7, "entropy_at_298_K_J_mol_K": -129.2, "parting": ["Hf–O 2.13 Å, order 0.54", "H–H 1.07 Å, order 0.43"], "forming": ["Hf–H 2.06 Å, order 0.49", "H–O 1.19 Å, order 0.42"], "other_bonds_between_the_two": ["Hf–H 2.11 Å, order 0.20"], "charge_on_the_first_reactants_atoms_e": 0.03, "structure_Å": "Hf 0.00 0.00 0.00; C -2.58 -0.13 -2.17; H -3.19 -0.98 -2.51; H -2.25 0.45 -3.05; H -3.19 0.52 -1.53; O -1.46 -0.61 -1.44; C 3.04 1.14 0.51; H 3.58 0.68 1.35; H 3.02 2.23 0.66; H 3.59 0.93 -0.43; O 1.74 0.64 0.43; H -0.93 1.60 0.22; H -0.34 -1.20 1.38; H 0.68 -0.71 -1.81; H -0.39 -0.74 -1.94"}], "lowest_complexes_found": [{"what": "the products' complex", "enthalpy_over_the_free_reactants_at_298_K_kJ_mol": {"ωB97M-V": 108.5, "PW6B95-D3(BJ)": 116.4, "PBE0-D3(BJ)": 108.5, "r²SCAN-D4": 116.9, "range": "8.4 kJ/mol, 7% of their mean size", "signs": "agree"}, "entropy_at_298_K_J_mol_K": -121.6, "parting": ["Hf–O 2.30 Å, order 0.29", "H–H 2.45 Å, order 0.00"], "forming": ["Hf–H 1.89 Å, order 0.93", "H–O 0.96 Å, order 0.95"], "charge_on_the_first_reactants_atoms_e": 0.02}]}], "rates": {"°C": [100, 200, 300, 400], "log10_rate_constant_cm3_per_molecule_and_s": {"ωB97M-V": [-35.5, -29.6, -26.0, -23.8], "PW6B95-D3(BJ)": [-36.1, -30.1, -26.3, -23.9], "PBE0-D3(BJ)": [-35.1, -29.3, -25.6, -23.1], "r²SCAN-D4": [-37.0, -30.8, -26.8, -24.0], "CCSD(T)": [-36.7, -30.6, -26.7, -24.2], "range": [1.9, 1.5, 1.2, 1.1]}, "ωB97M-V_log10_chance_per_collision": [-26.7, -20.9, -17.3, -15.1], "ωB97M-V_limited_at_300_°C_by": "the products' parting, so this is only a ceiling, and the need to line up can make the real rate far lower", "ωB97M-V_tunnelling_factor_at_the_highest_saddle": [1.0, 1.0, 1.0, 1.0]}, "run_times": ["search over shapes, conformers and spins, with the learned potential OrbMol-v2, 4 runs (2 to 13 atoms): 12 to 34 s each on 4 vCPUs (AMD EPYC, Intel Xeon).", "ωB97X-D3(BJ) relaxations and vibrations, and single points in four functionals, in PySCF (13 atoms): 307 s on 8 vCPUs (AMD EPYC).", "ωB97X-D3(BJ) relaxations and vibrations, and single points in four functionals, in PySCF, 3 runs (2 to 9 atoms): 8 to 253 s each on 4 vCPUs (AMD EPYC, Intel Xeon).", "search for a reaction's path, with the learned potential OrbMol-v2, 2 runs (15 atoms): 323 to 421 s each on 16 vCPUs (AMD EPYC).", "ωB97X-D3(BJ) saddle search and vibrations, and single points in four functionals, in PySCF (15 atoms): 667 s on 8 vCPUs (AMD EPYC).", "ωB97X-D3(BJ) relaxation of a complex, its vibrations, and single points in four functionals, in PySCF (15 atoms): 702 s on 8 vCPUs (AMD EPYC).", "CCSD(T) in a triple-zeta basis, and MP2 in that and a quadruple-zeta one, in PySCF, 2 runs (13 to 15 atoms): 1,417 to 1,601 s each on 16 vCPUs (AMD EPYC, Intel Xeon).", "CCSD(T) in a triple-zeta basis, and MP2 in that and a quadruple-zeta one, in PySCF, 2 runs (2 to 6 atoms): 4 to 21 s each on 4 vCPUs (AMD EPYC).", "CCSD(T) in a triple-zeta basis, and MP2 in that and a quadruple-zeta one, in PySCF (9 atoms): 240 s on 8 vCPUs (AMD EPYC)."]}